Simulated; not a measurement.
{"formula": "Ba11GaSb9", "space_group": "Iba2", "property": "orbital make-up of the electronic states", "method": {"name": "r²SCAN+rVV10, with Löwdin's projections of the states", "program": "our DFT code", "known_error": "In our tests on 61 crystals, our DFT code and VASP agreed within 0.05 eV on a centre and 1 point on a share nine times in ten, but another choice of orbitals often changes a share by 10 to 60% of itself, and typically moves a centre by 0.1 eV, or by 0.3 for an early metal's d and 0.7 for a metal's p."}, "notes": ["Our DFT code projects the states on free atoms' orbitals, made orthogonal by Löwdin's method, and our own script averages over energy, so counts and shares are approximate.", "A shell's centre is the mean energy of the middle 80% of its filled states, over all its element's atoms, and its marks are the means around their 10% and 90% points. Its count includes its share of the bonds, so a formally empty shell has one too.", "Energies are from the valence-band top, and states are counted down to −17 eV. A shell may have gaps between its marks, so its centre is a mean and needn't be a level. Weight in a distant band can pull a mark far out, and the centre too.", "The shares of the highest filled and the lowest empty state are means over any states that are degenerate with them. Those within 0.3 eV can differ, since a flatter band nearby can outweigh that state.", "The rest of the states lies in shells that aren't named, such as most elements' outer s, or in no orbital, as between the atoms. Most metals' empty p shells aren't projected on, so their neighbours' counts and shares take in part of that weight.", "The empty d shell of Ba is projected on for the shares, and not for the counts.", "The d shell of Ba is wide enough to take in part of the neighbours' states, so its weight in the filled states can be too high.", "These states are calculated without spin–orbit coupling, which would split Ba 5p and Sb 5p.", "The remaining notes are on the crystal's structure and ground state.", "Without spin–orbit coupling, a narrow gap in r²SCAN+rVV10 of a compound of Sb, Te, Hg or Tl can be too wide as well as too narrow."], "structure": {"cell": {"a": 13.005, "b": 13.614, "c": 18.451}, "sites": [["Ba", "4a", 0, 0, 0], ["Ba", "8c", 0.0717, 0.2753, 0.0272], ["Ba", "8c", 0.0955, 0.2688, 0.3411], ["Ba", "8c", 0.1531, 0.168, 0.6841], ["Ba", "8c", 0.1858, 0.4389, 0.8169], ["Ba", "8c", 0.1845, 0.4463, 0.5586], ["Ga", "4a", 0, 0, 0.2879], ["Sb", "4b", 0, 0.5, 0.4348], ["Sb", "8c", 0.0327, 0.4001, 0.1882], ["Sb", "8c", 0.1193, 0.1062, 0.1853], ["Sb", "8c", 0.1357, 0.1292, 0.8682], ["Sb", "8c", 0.1808, 0.1796, 0.5019]], "relaxed_in": "r²SCAN+rVV10", "starting_structure": "a guess, made by putting other elements into a known structure and scaling its cell"}, "values": {"filled_shells": {"Ba 5p": {"electrons_per_atom": 6.0, "centre_eV": -13.63, "lower_mark_eV": -13.9, "upper_mark_eV": -13.3}, "Ga 4s": {"electrons_per_atom": 1.3, "centre_eV": -6.22, "lower_mark_eV": -9.1, "upper_mark_eV": -4.7}, "Ga 4p": {"electrons_per_atom": 2.1, "centre_eV": null, "lower_mark_eV": null, "upper_mark_eV": -1.1}, "Sb 5s": {"electrons_per_atom": 1.8, "centre_eV": -8.2, "lower_mark_eV": -9.4, "upper_mark_eV": -6.8}, "Sb 5p": {"electrons_per_atom": 4.6, "centre_eV": -1.34, "lower_mark_eV": -2.9, "upper_mark_eV": -0.5}}, "shares_within_0.3_eV_of_the_valence_band_top_percent": {"Sb 5p": 74, "Ba 5d": 19, "Ga 4p": 1, "Sb 5s": 1, "the rest": 5}, "shares_within_0.3_eV_of_the_conduction_band_bottom_percent": {"Ba 5d": 54, "Sb 5p": 22, "Ga 4s": 13, "Sb 5s": 3, "Ga 4p": 1, "the rest": 8}, "shares_of_the_highest_filled_state_percent": {"Sb 5p": 81, "Ba 5d": 12, "Ga 4p": 2, "Sb 5s": 1, "the rest": 5}, "shares_of_the_lowest_empty_state_percent": {"Ba 5d": 52, "Sb 5p": 22, "Ga 4s": 14, "Sb 5s": 2, "the rest": 11}}, "ground_state": {"method": "r²SCAN+rVV10", "program": "our DFT code", "energy_above_hull_meV_per_atom": 7, "magnetic_order": "none"}, "notes_on_the_results": {"notes": ["Part of Ga 4p lies far down, among the s bands, which pull its lower mark down to −9.0 eV, and can pull its centre too, which comes out at −3.49 eV, so neither is given as a value.", "The highest energy at which Ba 5p holds most of the states is −13.20 eV, and the next band begins 3.65 eV above that."]}, "run_times": {"this_property": ["Our DFT code, r²SCAN+rVV10 single point with density of states, 2 runs (42 atoms, 3×3×3 k-mesh, 6×6×6 k-mesh for the density of states): 24 to 42 min each on 16 vCPUs (Intel Xeon).", "Of these, the runs added for the analysis of the shells (methods run: r²SCAN+rVV10) used 11 vCPU-hours.", "Of these, the runs added for the analysis of the band edges (methods run: r²SCAN+rVV10) used 6.3 vCPU-hours.", "A calculation may also rest on runs that weren't added for it."]}}